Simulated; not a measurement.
{"formula": "PS2", "space_group": "P2_1", "property": "Bader charges", "method": {"name": "r²SCAN+rVV10, with Bader's analysis of the density", "program": "our DFT code", "known_error": "In our tests on over 100 crystals, our DFT code's and VASP's mean charges of an element differed by 0.01 e in the median, and by about 0.3 e at most, in perchlorates, where our DFT code's match a calculation with all the electrons."}, "notes": ["Sites are numbered by element in the order of the structure's list, and are given only where an element's atoms differ by 0.05 e or more.", "A Bader charge is not an oxidation state: in a salt it's usually smaller, and in an alloy it also counts how the atoms share the space.", "Our own script averages the atoms' charges, and gives any maximum of the density on a bond between two like atoms of a non-metal or metalloid to those atoms.", "The remaining notes are on the crystal's structure and ground state.", "The gap in r²SCAN+rVV10 is typically 20 to 30% too narrow, by our tests."], "caution": "The crystal's structure or ground state is in some doubt; see the notes after the results.", "structure": {"cell": {"a": 7.244, "b": 9.96, "c": 7.692, "beta": 105.82}, "sites": [["P", "2a", 0.0923, 0, 0.3913], ["P", "2a", 0.0988, 0.5075, 0.1472], ["P", "2a", 0.2035, 0.2933, 0.9139], ["P", "2a", 0.3877, 0.309, 0.4614], ["S", "2a", -0.0089, 0.7993, 0.352], ["S", "2a", 0.0223, 0.3011, 0.0986], ["S", "2a", 0.2625, 0.9768, 0.6641], ["S", "2a", 0.2815, 0.4998, 0.9665], ["S", "2a", 0.2848, 0.509, 0.4173], ["S", "2a", 0.2951, 0.0108, 0.2334], ["S", "2a", 0.4069, 0.7947, 0.6918], ["S", "2a", 0.4451, 0.831, 0.2643]], "relaxed_in": "r²SCAN+rVV10", "starting_structure": "a guess, made by putting other elements into another crystal's structure, and relaxing or resizing it with learned potentials"}, "values": {"mean_charges_e": {"P": 0.88, "S": -0.44}, "charges_of_unlike_sites_e": {"S1": -0.61, "S2": -0.58, "S3": -0.31, "S4": -0.58, "S5": -0.58, "S6": -0.3, "S7": -0.28, "S8": -0.3}, "mean_basin_volumes_Å3": {"P": 17.2, "S": 24.8}}, "ground_state": {"method": "r²SCAN+rVV10", "program": "our DFT code", "energy_above_hull_meV_per_atom": 98, "magnetic_order": "none"}, "notes_on_the_results": {"notes": ["The remaining notes are on the crystal's structure and ground state.", "Learned potentials relaxed some other structures of this formula and put them higher, and DFT didn't calculate them, so one may still be lower."]}, "run_times": {"this_property": ["Our DFT code, r²SCAN+rVV10 single point with Bader charges (24 atoms, 72 k-points): 22 s on 16 vCPUs (AMD EPYC)."]}}